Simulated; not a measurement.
{"series": "Ordered monolayers: R = 1H,1H,2H,2H-perfluorodecyl; bare Co(0001); 3.17 molecules per nm²", "what_changes": "the head", "about": "These values are gathered from the members' own records, and the series may have further members that aren't given here. A pair of members is compared in the methods that have both. The methods disagree on it if two put it in opposite orders, each by more than any stated margin, and it's otherwise too close to tell if one is within that margin. Signs are counted likewise. A percentage is null where the mean size is within the margin. Agreement between methods doesn't show that they're right.", "quantities": [{"quantity": "the energy of the equation, per molecule, in eV", "methods_and_checks": ["Plane-wave PAW DFT in VASP 6.6.1, at 0 K with no vibrations. rev-vdW-DF2 relaxed the structures, and r²SCAN+rVV10, optB88-vdW and BEEF-vdW are single points on those. These calculations missed our marks against measured monolayers, as their changes of work function are off by 69 to 87%, mostly too negative, and their energies are unchecked. A second, harder search of 55 random layers found a packing over 0.1 eV lower for 3 of them, by up to 0.3 eV (16%). It moved their changes of work function, which depend strongly on the packing, by about 0.14 eV (12%) on average, and by up to 1.6 eV."], "members": [{"member": "R–COOH → RCOO* + ½ H₂", "rev-vdW-DF2": -1.63, "r²SCAN+rVV10": -1.86, "optB88-vdW": -2.21, "BEEF-vdW": -1.58}, {"member": "R–C≡CH → RCC* + ½ H₂", "rev-vdW-DF2": -2.83, "r²SCAN+rVV10": -3.06, "optB88-vdW": -3.18, "BEEF-vdW": -2.19}, {"member": "R–NH₂ → RNH₂*", "rev-vdW-DF2": -1.59, "r²SCAN+rVV10": -1.9, "optB88-vdW": -2.13, "BEEF-vdW": -1.31}, {"member": "R–OH → RO* + ½ H₂", "rev-vdW-DF2": -1.38, "r²SCAN+rVV10": -1.73, "optB88-vdW": -1.95, "BEEF-vdW": -1.18}, {"member": "R–PO(OH)₂ → RPO₃* + H₂", "rev-vdW-DF2": -1.92, "r²SCAN+rVV10": -2.4, "optB88-vdW": -2.53, "BEEF-vdW": -1.61}, {"member": "R–PO(OH)₂ → RPO₃H* + ½ H₂", "rev-vdW-DF2": -2.25, "r²SCAN+rVV10": -2.58, "optB88-vdW": -2.89, "BEEF-vdW": -2.03}, {"member": "R–SH → RS* + ½ H₂", "rev-vdW-DF2": -2.45, "r²SCAN+rVV10": -2.74, "optB88-vdW": -2.91, "BEEF-vdW": -2.12}, {"member": "R–SO₃H → RSO₃* + ½ H₂", "rev-vdW-DF2": -1.98, "r²SCAN+rVV10": -2.36, "optB88-vdW": -2.56, "BEEF-vdW": -1.78}], "agreement": {"margin": 0.1, "all methods": {"on_each_member's_sign": {"agree": 8, "disagree": 0}, "on_each_pair's_order": {"agree": 23, "disagree": 0, "too_close_to_tell": 5}}, "r²SCAN+rVV10 against rev-vdW-DF2": {"on_each_member's_sign": {"agree": 8, "disagree": 0}, "on_each_pair's_order": {"agree": 26, "disagree": 0, "too_close_to_tell": 2}, "mean_difference": -0.325, "mean_absolute_difference_as_percent_of_the_mean_size": 16.2, "mean_absolute_difference_in_changes_between_members_as_percent_of_their_mean_size": 16.5}, "optB88-vdW against rev-vdW-DF2": {"on_each_member's_sign": {"agree": 8, "disagree": 0}, "on_each_pair's_order": {"agree": 25, "disagree": 0, "too_close_to_tell": 3}, "mean_difference": -0.541, "mean_absolute_difference_as_percent_of_the_mean_size": 27.0, "mean_absolute_difference_in_changes_between_members_as_percent_of_their_mean_size": 17.8}, "BEEF-vdW against rev-vdW-DF2": {"on_each_member's_sign": {"agree": 8, "disagree": 0}, "on_each_pair's_order": {"agree": 23, "disagree": 0, "too_close_to_tell": 5}, "mean_difference": 0.279, "mean_absolute_difference_as_percent_of_the_mean_size": 13.9, "mean_absolute_difference_in_changes_between_members_as_percent_of_their_mean_size": 31.6}}}, {"quantity": "the change of work function, in eV", "methods_and_checks": ["Plane-wave PAW DFT in VASP 6.6.1, at 0 K with no vibrations. rev-vdW-DF2 relaxed the structures, and r²SCAN+rVV10, optB88-vdW and BEEF-vdW are single points on those. These calculations missed our marks against measured monolayers, as their changes of work function are off by 69 to 87%, mostly too negative, and their energies are unchecked. A second, harder search of 55 random layers found a packing over 0.1 eV lower for 3 of them, by up to 0.3 eV (16%). It moved their changes of work function, which depend strongly on the packing, by about 0.14 eV (12%) on average, and by up to 1.6 eV."], "members": [{"member": "R–COOH → RCOO* + ½ H₂", "rev-vdW-DF2": 0.48, "r²SCAN+rVV10": 0.42, "optB88-vdW": 0.54, "BEEF-vdW": 0.66}, {"member": "R–C≡CH → RCC* + ½ H₂", "rev-vdW-DF2": 0.1, "r²SCAN+rVV10": -0.02, "optB88-vdW": 0.14, "BEEF-vdW": 0.25}, {"member": "R–NH₂ → RNH₂*", "rev-vdW-DF2": -1.33, "r²SCAN+rVV10": -1.38, "optB88-vdW": -1.32, "BEEF-vdW": -1.23}, {"member": "R–OH → RO* + ½ H₂", "rev-vdW-DF2": -0.61, "r²SCAN+rVV10": -0.64, "optB88-vdW": -0.58, "BEEF-vdW": -0.46}, {"member": "R–PO(OH)₂ → RPO₃* + H₂", "rev-vdW-DF2": -0.07, "r²SCAN+rVV10": -0.13, "optB88-vdW": -0.01, "BEEF-vdW": 0.15}, {"member": "R–PO(OH)₂ → RPO₃H* + ½ H₂", "rev-vdW-DF2": 0.0, "r²SCAN+rVV10": -0.05, "optB88-vdW": 0.05, "BEEF-vdW": 0.18}, {"member": "R–SH → RS* + ½ H₂", "rev-vdW-DF2": -0.11, "r²SCAN+rVV10": -0.14, "optB88-vdW": -0.07, "BEEF-vdW": 0.07}, {"member": "R–SO₃H → RSO₃* + ½ H₂", "rev-vdW-DF2": -0.55, "r²SCAN+rVV10": -0.59, "optB88-vdW": -0.5, "BEEF-vdW": -0.35}], "agreement": {"margin": 0.3, "all methods": {"on_each_member's_sign": {"agree": 4, "disagree": 0, "too_close_to_tell": 4}, "on_each_pair's_order": {"agree": 21, "disagree": 0, "too_close_to_tell": 7}}, "r²SCAN+rVV10 against rev-vdW-DF2": {"on_each_member's_sign": {"agree": 4, "disagree": 0, "too_close_to_tell": 4}, "on_each_pair's_order": {"agree": 21, "disagree": 0, "too_close_to_tell": 7}, "mean_difference": -0.055, "mean_absolute_difference_as_percent_of_the_mean_size": 13.5, "mean_absolute_difference_in_changes_between_members_as_percent_of_their_mean_size": 4.7}, "optB88-vdW against rev-vdW-DF2": {"on_each_member's_sign": {"agree": 4, "disagree": 0, "too_close_to_tell": 4}, "on_each_pair's_order": {"agree": 21, "disagree": 0, "too_close_to_tell": 7}, "mean_difference": 0.0425, "mean_absolute_difference_as_percent_of_the_mean_size": 10.5, "mean_absolute_difference_in_changes_between_members_as_percent_of_their_mean_size": 3.0}, "BEEF-vdW against rev-vdW-DF2": {"on_each_member's_sign": {"agree": 4, "disagree": 0, "too_close_to_tell": 4}, "on_each_pair's_order": {"agree": 21, "disagree": 0, "too_close_to_tell": 7}, "mean_difference": 0.17, "mean_absolute_difference_as_percent_of_the_mean_size": 41.8, "mean_absolute_difference_in_changes_between_members_as_percent_of_their_mean_size": 6.6}}}]}